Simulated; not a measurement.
{"subject": "Diffusion of O along the Σ7 (321)[-111] symmetric tilt boundary of Rh (fcc)", "series": ["Solutes and the host's own atoms diffusing along the Σ7 (321)[-111] symmetric tilt boundary of Rh (fcc), in which the moving element changes", "Diffusion of O along grain boundaries of Rh (fcc), in which the boundary changes", "Diffusion of O along the Σ7 (321)[-111] symmetric tilt boundary of metals, in which the host changes"], "method": "Plane-wave PAW r²SCAN, at a cutoff of 540 eV, with no spin–orbit coupling, zero-point energy, tunnelling or entropy. The periodic cell has 144 sites and one defect, 8.5 Å from its images. Its size is fixed, as are the atoms at its second boundary, 12.4 Å away. The perfect crystal's cell has 108 sites, and meshes that are about as dense. A learned potential proposed the defect's forms and the hops between them, some of several atoms at once, within about 4.5 Å of the boundary. An optimiser of ours then relaxed on r²SCAN's forces the forms that might be lowest, and the forms and saddles of the lowest routes, aiming at 0.03 eV/Å, on 5 k-points and with a Gaussian smearing of 0.25 eV. Those runs had no spin. Hops in which atoms pass from site to site in a ring round the cell were left out. Each relaxed hop was traced from end to end, in steps that move no atom by more than about 1 Å, so a short one may have no points but its ends and its top. No frequencies were calculated. Each energy is a single point on 29 k-points, with a search for lower electronic states, extrapolated from a smearing of 0.15 eV. There the program solves a few k-points and interpolates to the rest, and the search's trials take a coarser mesh. The other methods are such single points on r²SCAN's deciding structures, on 29 k-points, scaled to their own volume of Rh: PBEsol (510 eV, lengths × 0.9943) and RPBE (510 eV, lengths × 1.0142). Lengths, charges and moments are r²SCAN's. A route is a chain of hops that carries O on without end, at least partly along the named direction, and its migration barrier is its highest point over that defect's lowest form. Each activation energy counts from the lowest state in its own cell, so where the boundary binds the mover it can have a higher one than the crystal and still carry more. An activation energy adds the cost of forming that defect from the lowest state of O in the same cell, with the host's atoms taken from or given to the perfect crystal. O was made to travel only as an interstitial.", "known_errors": "In random cases without a gap, a second search, twice as hard and on another potential, changed the easiest direction's value by 0.03 eV on average (2% of the mean value), and by over 0.1 eV in 4 of 32, and the other direction's by 0.02 eV on average (1% of the mean value), and by over 0.1 eV in 3 of 32. In tests, mostly of metals' grain boundaries, a new search in a cell of about twice the area changed the easiest direction's value by 0.15 eV on average (8% of the mean value), and by over 0.1 eV in 7 of 12, and the other direction's by 0.13 eV on average (6% of the mean value), and by over 0.1 eV in 3 of 11. One ordered boundary or interface at 0 K isn't a real one, which is more disordered and has many routes.", "lab_check": "This sort missed its lab check, of activation energies in metals. Differences between guests in one metal were off by 0.41 eV, or 148% of their measured size. Differences between metals' self-diffusion were off by 0.50 eV, or 54% of their measured size. Most guests' measurements are of the triple product, which includes segregation, and were compared with the route's top over the guest in the perfect crystal. The median of three of our higher-energy boundaries stood for a polycrystal. Each was taken in its easiest direction, though a real polycrystal needs the harder ones too.", "clean_boundary": {"method": "r²SCAN", "crystal": "fcc", "sigma": 7, "disorientation_deg": 38.21, "energy_J_m2": 1.349, "excess_volume_A": 0.25, "work_of_separation_J_m2": 4.01, "roomiest_hole_radius_A": 2.13, "roomiest_hole_radius_in_the_bulk_A": 1.9, "repeat_in_coincidence_cells": 1, "found_by": "A search of 1,778 trials on interatomic potentials, ranked by the learned PET-MAD, varied the grains' slide, the boundary's number of atoms and its repeat, at the crystal's composition. r²SCAN relaxed the lowest candidates, and this is the lowest of those that ended soundly, or the simplest that ties with it."}, "in_the_perfect_crystal": [{"defect": "O on a site", "searched": {"PET-MAD": {"starts": 5, "forms": 1}, "r²SCAN": {"forms": 1}}, "forms": [{"form": "A", "O": {"neighbours_A": {"Rh": [1.97, 1.97, 1.97]}, "next_atom_beyond_those_A": 2.9, "Voronoi_volume_A3": 12.9, "from_the_nearest_Rh_site_A": 1.05, "Bader_charge_e": -0.8}, "over_the_lowest_form_eV": {"r²SCAN": 0.0}}], "lowest_form_over_the_lowest_state_of_O_here_eV": {"r²SCAN": 0.28, "PBEsol": 0.25, "RPBE": 0.17}}, {"defect": "O as an interstitial", "searched": {"PET-MAD": {"starts": 23, "forms": 2, "paths": 8}, "r²SCAN": {"forms": 2, "paths": 1}}, "forms": [{"form": "A", "O": {"neighbours_A": {"Rh": [1.91, 1.91, 1.91, 1.91]}, "next_atom_beyond_those_A": 3.17, "Voronoi_volume_A3": 10.2, "Bader_charge_e": -0.87}, "over_the_lowest_form_eV": {"r²SCAN": 0.0}}, {"form": "B", "O": {"neighbours_A": {"Rh": [2.05, 2.05, 2.05, 2.05, 2.05, 2.05]}, "next_atom_beyond_those_A": 3.33, "Voronoi_volume_A3": 8.6, "Bader_charge_e": -0.92}, "over_the_lowest_form_eV": {"r²SCAN": 0.99}}], "lowest_form_over_the_lowest_state_of_O_here_eV": {"r²SCAN": 0.0, "PBEsol": 0.0, "RPBE": 0.0}, "main_hops": [{"hop": 1, "between_forms": ["A", "B"], "atoms_that_move_A": [["O", 1.64]], "O_at_the_top": {"neighbours_A": {"Rh": [1.88, 1.88, 1.88]}, "next_atom_beyond_those_A": 2.52, "Voronoi_volume_A3": 9.6, "Bader_charge_e": -0.89}, "top_over_its_two_ends_eV": {"r²SCAN": [1.53, 0.53]}, "top_over_the_lowest_form_eV": {"r²SCAN": 1.53}}], "lowest_route_in_any_direction": {"hops_in_a_repeat": 2, "repeat_A": 2.69, "highest_hop": 1, "migration_barrier_eV": {"r²SCAN": 1.53, "PBEsol": 1.48, "RPBE": 1.33}}}], "at_the_boundary": [{"defect": "O on a site", "searched": {"PET-MAD": {"starts": 25, "forms": 11}, "r²SCAN": {"forms": 2}}, "forms": [{"form": "A", "O": {"height_A": 0.14, "neighbours_A": {"Rh": [2.04, 2.15, 2.17, 2.17]}, "next_atom_beyond_those_A": 2.72, "Voronoi_volume_A3": 13.3, "from_the_nearest_Rh_site_A": 0.8, "Bader_charge_e": -0.86}, "over_the_lowest_form_eV": {"r²SCAN": 0.0}}, {"form": "B", "O": {"height_A": 0.5, "neighbours_A": {"Rh": [1.98, 1.98, 2.1]}, "next_atom_beyond_those_A": 2.54, "Voronoi_volume_A3": 12.8, "from_the_nearest_Rh_site_A": 0.98, "Bader_charge_e": -0.85}, "over_the_lowest_form_eV": {"r²SCAN": 0.03}}], "lowest_form_over_the_lowest_state_of_O_here_eV": {"r²SCAN": 0.17, "PBEsol": 0.21, "RPBE": 0.1}}, {"defect": "O as an interstitial", "searched": {"PET-MAD": {"starts": 84, "forms": 27, "paths": 240}, "r²SCAN": {"forms": 6, "paths": 8, "further_tops_looked_at": 2}}, "forms": [{"form": "A", "O": {"height_A": 0.37, "neighbours_A": {"Rh": [2.03, 2.03, 2.13, 2.14, 2.15]}, "next_atom_beyond_those_A": 2.83, "Voronoi_volume_A3": 10.4, "Bader_charge_e": -0.9}, "over_the_lowest_form_eV": {"r²SCAN": 0.0}}, {"form": "B", "O": {"height_A": 0.43, "neighbours_A": {"Rh": [1.99, 2.05, 2.05, 2.05, 2.14]}, "next_atom_beyond_those_A": 3.04, "Voronoi_volume_A3": 10.7, "Bader_charge_e": -0.91}, "over_the_lowest_form_eV": {"r²SCAN": 0.01}}, {"form": "C", "O": {"height_A": 0.84, "neighbours_A": {"Rh": [1.97, 2.04, 2.08, 2.1, 2.26]}, "next_atom_beyond_those_A": 2.8, "Voronoi_volume_A3": 10.3, "Bader_charge_e": -0.9}, "over_the_lowest_form_eV": {"r²SCAN": 0.26}}, {"form": "D", "O": {"height_A": 0.47, "neighbours_A": {"Rh": [2.01, 2.01, 2.04]}, "next_atom_beyond_those_A": 2.26, "Voronoi_volume_A3": 10.5, "Bader_charge_e": -0.88}, "over_the_lowest_form_eV": {"r²SCAN": 0.36}}, {"form": "E", "O": {"height_A": 0.19, "neighbours_A": {"Rh": [1.99, 2.01, 2.02, 2.07, 2.09]}, "next_atom_beyond_those_A": 3.03, "Voronoi_volume_A3": 10.4, "Bader_charge_e": -0.91}, "over_the_lowest_form_eV": {"r²SCAN": 0.41}}], "lowest_form_over_the_lowest_state_of_O_here_eV": {"r²SCAN": 0.0, "PBEsol": 0.0, "RPBE": 0.0}, "main_hops": [{"hop": 1, "between_forms": ["D", "A"], "atoms_that_move_A": [["O", 1.01]], "O_at_the_top": {"height_A": 0.4, "neighbours_A": {"Rh": [2.0, 2.01]}, "next_atom_beyond_those_A": 2.27, "Voronoi_volume_A3": 10.6, "Bader_charge_e": -0.88}, "top_over_its_two_ends_eV": {"r²SCAN": [0.05, 0.41]}, "top_over_the_lowest_form_eV": {"r²SCAN": 0.41}}, {"hop": 2, "between_forms": ["A", "C"], "atoms_that_move_A": [["O", 1.29]], "O_at_the_top": {"height_A": 0.37, "neighbours_A": {"Rh": [2.02, 2.04, 2.2, 2.24, 2.35, 2.45]}, "next_atom_beyond_those_A": 2.66, "Voronoi_volume_A3": 10.3, "Bader_charge_e": -0.88}, "top_over_its_two_ends_eV": {"r²SCAN": [0.45, 0.2]}, "top_over_the_lowest_form_eV": {"r²SCAN": 0.45}}, {"hop": 3, "between_forms": ["C", "D"], "atoms_that_move_A": [["O", 2.42]], "O_at_the_top": {"height_A": 0.14, "neighbours_A": {"Rh": [1.87, 1.87, 1.89]}, "next_atom_beyond_those_A": 2.77, "Voronoi_volume_A3": 12.4, "Bader_charge_e": -0.85}, "top_over_its_two_ends_eV": {"r²SCAN": [0.27, 0.17]}, "top_over_the_lowest_form_eV": {"r²SCAN": 0.53}}, {"hop": 4, "between_forms": ["E", "D"], "atoms_that_move_A": [["O", 1.27]], "O_at_the_top": {"height_A": 0.34, "neighbours_A": {"Rh": [1.98, 2.0, 2.03, 2.05]}, "next_atom_beyond_those_A": 2.47, "Voronoi_volume_A3": 10.5, "Bader_charge_e": -0.91}, "top_over_its_two_ends_eV": {"r²SCAN": [0.21, 0.26]}, "top_over_the_lowest_form_eV": {"r²SCAN": 0.61}}, {"hop": 5, "between_forms": ["B", "E"], "atoms_that_move_A": [["O", 1.85]], "O_at_the_top": {"height_A": 0.38, "neighbours_A": {"Rh": [1.93, 1.93, 1.98, 2.07]}, "next_atom_beyond_those_A": 2.47, "Voronoi_volume_A3": 10.5, "Bader_charge_e": -0.9}, "top_over_its_two_ends_eV": {"r²SCAN": [0.88, 0.48]}, "top_over_the_lowest_form_eV": {"r²SCAN": 0.89}}], "lowest_route_along_[-111]": {"hops_in_a_repeat": 6, "repeat_A": {"[-111]": 6.58, "[1-45]": 0.0}, "highest_hop": 3, "migration_barrier_eV": {"r²SCAN": 0.53, "PBEsol": 0.64, "RPBE": 0.4}}, "lowest_route_along_[1-45]": {"hops_in_a_repeat": 5, "repeat_A": {"[-111]": 4.39, "[1-45]": 4.11}, "highest_hop": 5, "migration_barrier_eV": {"r²SCAN": 0.89, "PBEsol": 1.0, "RPBE": 0.79}}}], "result": {"in the perfect crystal": {"carried_in_r²SCAN_by": "O as an interstitial", "activation_energy_eV": {"r²SCAN": 1.53, "PBEsol": 1.48, "RPBE": 1.33}}, "along [-111]": {"carried_in_r²SCAN_by": "O as an interstitial", "activation_energy_eV": {"r²SCAN": 0.53, "PBEsol": 0.64, "RPBE": 0.4}}, "along [1-45]": {"carried_in_r²SCAN_by": "O as an interstitial", "activation_energy_eV": {"r²SCAN": 0.89, "PBEsol": 1.0, "RPBE": 0.79}}, "segregation_energy_eV_negative_if_bound": {"r²SCAN": -0.99, "PBEsol": -1.22, "RPBE": -0.94}, "easiest_top_over_the_lowest_state_in_the_perfect_crystal_eV": {"r²SCAN": -0.47, "PBEsol": -0.58, "RPBE": -0.54}, "easiest_direction_less_the_perfect_crystal_eV": {"r²SCAN": -1.0, "PBEsol": -0.84, "RPBE": -0.93}, "agreement": "The methods agree on the sign. In r²SCAN, PBEsol and RPBE the activation energy is lower along the boundary. They span 0.16 eV, or 16% of the largest.", "with_the_segregation_energy_counted": {"about": "That difference plus the segregation energy is the change in the activation energy of the flux of O, while it's dilute and in equilibrium with the perfect crystal. A strongly bound one soon fills its sites, and then gains less.", "easiest_direction_less_the_perfect_crystal_eV": {"r²SCAN": -1.99, "PBEsol": -2.06, "RPBE": -1.87}, "agreement": "The methods agree on the sign. In r²SCAN, PBEsol and RPBE that flux has a lower activation energy along the boundary. They span 0.19 eV, or 9% of the largest."}, "log10_rates": {"about": "The common logarithm of (kT/h) exp(−E/kT), per second, with that activation energy as E. The prefactor is assumed, and entropies and correlation are left out, so it may be off by a few powers of ten.", "at_100_C": {"easiest direction": {"r²SCAN": 5.7, "PBEsol": 4.2, "RPBE": 7.5, "spread": 3.3}, "perfect crystal": {"r²SCAN": -7.8, "PBEsol": -7.1, "RPBE": -5.1, "spread": 2.7}}, "at_400_C": {"easiest direction": {"r²SCAN": 9.2, "PBEsol": 8.4, "RPBE": 10.2, "spread": 1.8}, "perfect crystal": {"r²SCAN": 1.7, "PBEsol": 2.1, "RPBE": 3.2, "spread": 1.5}}}}, "structures": {"of": "O as an interstitial, at the boundary, relaxed in r²SCAN", "cell_A": [[8.7772, -4.1051, 0.0], [2.1943, 8.2103, 0.0], [0.0, 0.0, 24.8754]], "boundary_at_z_A": 12.44, "symbols": "Rh Rh Rh Rh Rh Rh Rh Rh Rh Rh Rh Rh Rh Rh Rh Rh Rh Rh Rh Rh Rh Rh Rh Rh Rh Rh Rh Rh Rh Rh Rh Rh Rh Rh Rh Rh Rh Rh Rh Rh Rh Rh Rh Rh Rh Rh Rh Rh Rh Rh Rh Rh Rh Rh Rh Rh Rh Rh Rh Rh Rh Rh Rh Rh Rh Rh Rh Rh Rh Rh Rh Rh Rh Rh Rh Rh Rh Rh Rh Rh Rh Rh Rh Rh Rh Rh Rh Rh Rh Rh Rh Rh Rh Rh Rh Rh Rh Rh Rh Rh Rh Rh Rh Rh Rh Rh Rh Rh Rh Rh Rh Rh Rh Rh Rh Rh Rh Rh Rh Rh Rh Rh Rh Rh Rh Rh Rh Rh Rh Rh Rh Rh Rh Rh Rh Rh Rh Rh Rh Rh Rh Rh Rh Rh O", "lowest_form_A": [[2.66, 3.67, 0.52], [0.66, 5.29, 0.85], [0.54, 2.43, 1.38], [-1.68, 3.95, 1.9], [1.61, 3.95, 22.97], [1.64, 6.53, 23.5], [-0.44, 1.18, 24.03], [-0.63, 3.67, 24.35], [9.25, 3.67, 0.52], [7.24, 5.29, 0.85], [7.12, 2.43, 1.38], [4.9, 3.95, 1.9], [8.19, 3.95, 22.97], [8.22, 6.53, 23.5], [6.14, 1.18, 24.03], [5.96, 3.67, 24.35], [7.05, 7.78, 0.52], [5.04, 9.39, 0.85], [4.93, 6.53, 1.38], [2.71, 8.06, 1.9], [6.0, 8.06, 22.97], [6.02, 10.64, 23.5], [3.95, 5.29, 24.03], [3.76, 7.78, 24.35], [2.75, 5.44, 2.42], [2.74, 2.77, 2.94], [0.55, 4.24, 3.4], [0.56, 1.61, 3.92], [-1.63, 3.07, 4.44], [2.76, 4.53, 4.95], [0.57, 5.99, 5.46], [0.56, 3.36, 5.94], [0.57, 0.73, 6.48], [2.76, 6.3, 6.95], [2.77, 3.65, 7.45], [0.58, 5.11, 7.98], [0.58, 2.48, 8.48], [-1.61, 3.95, 9.02], [2.79, 5.38, 9.46], [2.77, 2.76, 10.0], [0.6, 4.22, 10.54], [0.6, 1.68, 11.04], [2.85, 7.09, 11.46], [2.89, 4.52, 11.9], [-0.53, 4.5, 12.98], [1.53, 2.96, 13.3], [1.63, 5.74, 13.84], [3.83, 4.28, 14.36], [-0.58, 2.77, 14.89], [-0.59, 5.43, 15.41], [1.63, 3.98, 15.86], [1.62, 6.6, 16.39], [3.82, 5.14, 16.89], [-0.57, 3.68, 17.42], [1.62, 2.22, 17.93], [1.64, 4.85, 18.4], [1.62, 7.47, 18.94], [-0.56, 1.9, 19.42], [-0.56, 4.55, 19.92], [1.64, 3.08, 20.44], [1.64, 5.72, 20.95], [3.82, 4.25, 21.47], [-0.56, 2.78, 21.94], [-0.55, 5.44, 22.46], [9.34, 5.44, 2.42], [9.32, 2.77, 2.94], [7.13, 4.24, 3.4], [7.14, 1.61, 3.93], [4.95, 3.07, 4.43], [9.34, 4.54, 4.95], [7.15, 5.99, 5.46], [7.15, 3.36, 5.94], [7.16, 0.73, 6.48], [9.34, 6.3, 6.96], [9.35, 3.66, 7.48], [7.16, 5.12, 7.99], [7.16, 2.48, 8.48], [4.99, 3.95, 9.01], [9.36, 5.43, 9.47], [9.34, 2.73, 9.97], [7.19, 4.26, 10.55], [7.14, 1.66, 11.03], [9.23, 7.04, 11.55], [9.45, 4.62, 11.97], [6.07, 4.56, 12.98], [8.0, 2.92, 13.31], [8.21, 5.81, 13.82], [10.44, 4.29, 14.4], [6.0, 2.79, 14.88], [6.02, 5.45, 15.39], [8.22, 3.98, 15.86], [8.2, 6.61, 16.39], [10.4, 5.14, 16.91], [6.01, 3.68, 17.41], [8.21, 2.22, 17.92], [8.22, 4.86, 18.4], [8.21, 7.48, 18.93], [6.02, 1.9, 19.42], [6.02, 4.55, 19.92], [8.22, 3.08, 20.44], [8.22, 5.72, 20.95], [10.4, 4.25, 21.48], [6.02, 2.78, 21.93], [6.03, 5.44, 22.46], [7.14, 9.54, 2.42], [7.13, 6.88, 2.94], [4.93, 8.35, 3.4], [4.95, 5.71, 3.93], [2.76, 7.18, 4.43], [7.15, 8.64, 4.96], [4.96, 10.09, 5.46], [4.95, 7.46, 5.94], [4.97, 4.84, 6.48], [7.16, 10.41, 6.96], [7.15, 7.76, 7.46], [4.97, 9.22, 7.98], [4.96, 6.58, 8.48], [2.79, 8.06, 8.98], [7.17, 9.53, 9.46], [7.16, 6.88, 9.99], [5.0, 8.36, 10.54], [5.01, 5.76, 11.02], [7.07, 11.12, 11.57], [7.22, 8.64, 11.91], [3.91, 8.68, 12.99], [5.9, 7.05, 13.3], [6.04, 9.91, 13.81], [8.22, 8.37, 14.36], [3.81, 6.9, 14.88], [3.83, 9.56, 15.41], [6.02, 8.08, 15.86], [6.0, 10.72, 16.39], [8.2, 9.25, 16.89], [3.82, 7.79, 17.42], [6.01, 6.33, 17.91], [6.02, 8.96, 18.4], [6.01, 11.58, 18.93], [3.83, 6.01, 19.42], [3.83, 8.65, 19.93], [6.03, 7.19, 20.44], [6.02, 9.83, 20.95], [8.21, 8.36, 21.47], [3.82, 6.88, 21.94], [3.84, 9.54, 22.46], [0.95, 6.72, 12.07]], "top_of_the_easiest_route_A": [[2.66, 3.67, 0.52], [0.66, 5.29, 0.85], [0.54, 2.43, 1.38], [-1.68, 3.95, 1.9], [1.61, 3.95, 22.97], [1.64, 6.53, 23.5], [-0.44, 1.18, 24.03], [-0.63, 3.67, 24.35], [9.25, 3.67, 0.52], [7.24, 5.29, 0.85], [7.12, 2.43, 1.38], [4.9, 3.95, 1.9], [8.19, 3.95, 22.97], [8.22, 6.53, 23.5], [6.14, 1.18, 24.03], [5.96, 3.67, 24.35], [7.05, 7.78, 0.52], [5.04, 9.39, 0.85], [4.93, 6.53, 1.38], [2.71, 8.06, 1.9], [6.0, 8.06, 22.97], [6.02, 10.64, 23.5], [3.95, 5.29, 24.03], [3.76, 7.78, 24.35], [2.76, 5.44, 2.41], [2.75, 2.78, 2.93], [0.55, 4.25, 3.39], [0.57, 1.62, 3.9], [-1.62, 3.08, 4.43], [2.77, 4.54, 4.94], [0.58, 6.0, 5.45], [0.57, 3.37, 5.92], [0.59, 0.76, 6.42], [2.78, 6.32, 6.93], [2.78, 3.67, 7.43], [0.6, 5.14, 7.98], [0.6, 2.5, 8.46], [-1.58, 3.96, 9.01], [2.8, 5.42, 9.45], [2.81, 2.75, 9.93], [0.64, 4.26, 10.51], [0.63, 1.73, 11.06], [2.81, 7.34, 11.25], [2.94, 4.32, 11.88], [-0.51, 4.54, 12.99], [1.48, 2.94, 13.34], [1.52, 5.72, 14.09], [3.84, 4.22, 14.4], [-0.6, 2.77, 14.89], [-0.63, 5.43, 15.44], [1.61, 3.93, 15.94], [1.6, 6.61, 16.46], [3.81, 5.13, 16.91], [-0.59, 3.66, 17.44], [1.62, 2.2, 17.95], [1.63, 4.84, 18.43], [1.62, 7.47, 18.96], [-0.57, 1.89, 19.43], [-0.57, 4.54, 19.93], [1.63, 3.08, 20.45], [1.63, 5.72, 20.96], [3.82, 4.24, 21.48], [-0.57, 2.78, 21.94], [-0.55, 5.44, 22.46], [9.34, 5.44, 2.41], [9.33, 2.78, 2.94], [7.14, 4.25, 3.39], [7.15, 1.62, 3.92], [4.96, 3.08, 4.42], [9.35, 4.55, 4.94], [7.16, 6.0, 5.45], [7.16, 3.37, 5.93], [7.17, 0.74, 6.47], [9.36, 6.32, 6.95], [9.36, 3.68, 7.43], [7.18, 5.13, 7.98], [7.19, 2.5, 8.47], [5.0, 3.96, 9.0], [9.39, 5.44, 9.47], [9.37, 2.79, 9.96], [7.21, 4.25, 10.55], [7.22, 1.66, 11.03], [9.26, 7.02, 11.57], [9.45, 4.53, 11.91], [6.08, 4.54, 12.97], [8.12, 2.94, 13.31], [8.22, 5.77, 13.81], [10.42, 4.27, 14.37], [6.0, 2.77, 14.88], [6.01, 5.43, 15.39], [8.21, 3.97, 15.87], [8.19, 6.59, 16.39], [10.39, 5.13, 16.91], [6.0, 3.67, 17.42], [8.19, 2.21, 17.94], [8.21, 4.85, 18.41], [8.2, 7.46, 18.94], [6.02, 1.89, 19.43], [6.02, 4.54, 19.92], [8.21, 3.08, 20.45], [8.21, 5.72, 20.95], [10.4, 4.25, 21.49], [6.02, 2.77, 21.94], [6.03, 5.44, 22.46], [7.14, 9.54, 2.41], [7.14, 6.88, 2.94], [4.94, 8.35, 3.39], [4.96, 5.72, 3.92], [2.77, 7.18, 4.42], [7.16, 8.65, 4.95], [4.97, 10.11, 5.43], [4.97, 7.46, 5.92], [4.98, 4.84, 6.47], [7.17, 10.42, 6.94], [7.17, 7.77, 7.44], [4.99, 9.22, 7.93], [4.99, 6.6, 8.47], [2.79, 8.1, 8.88], [7.22, 9.52, 9.45], [7.19, 6.88, 9.98], [5.04, 8.4, 10.51], [5.03, 5.79, 11.0], [7.13, 11.09, 11.53], [7.26, 8.62, 11.9], [3.92, 8.68, 12.99], [5.92, 7.05, 13.3], [6.05, 9.89, 13.8], [8.22, 8.36, 14.36], [3.81, 6.89, 14.91], [3.81, 9.54, 15.42], [6.01, 8.07, 15.86], [6.01, 10.69, 16.4], [8.17, 9.22, 16.92], [3.81, 7.78, 17.44], [6.0, 6.31, 17.92], [6.01, 8.94, 18.42], [6.01, 11.57, 18.95], [3.83, 6.0, 19.43], [3.82, 8.64, 19.94], [6.02, 7.18, 20.45], [6.02, 9.82, 20.96], [8.21, 8.35, 21.48], [3.82, 6.88, 21.94], [3.84, 9.54, 22.47], [2.57, 6.04, 12.58]]}, "run_times": ["search for forms and paths on the learned potential PET-MAD, 14 runs (108 to 145 atoms): 2 to 2,937 s each on 8 vCPUs (AMD EPYC, Intel Xeon).", "search for forms and paths on the learned potential PET-MAD (145 atoms): 1,255 s on 16 vCPUs (AMD EPYC).", "r²SCAN relaxations of forms, paths and saddles in the DFT code, 18 runs (144 to 145 atoms): 217 to 3,795 s each on 16 vCPUs (AMD EPYC, Intel Xeon).", "r²SCAN single point, with a search for lower electronic states, in the DFT code, 12 runs (144 to 145 atoms): 54 to 82 s each on one H100.", "PBEsol stresses of the perfect crystal, for its lattice, in the DFT code (1 atoms): 6 s on 16 vCPUs (AMD EPYC).", "PBEsol single point, with a search for lower electronic states, in the DFT code, 7 runs (108 to 145 atoms): 22 to 41 s each on one H100.", "RPBE stresses of the perfect crystal, for its lattice, in the DFT code (1 atoms): 5 s on 16 vCPUs (AMD EPYC).", "RPBE single point, with a search for lower electronic states, in the DFT code, 7 runs (108 to 145 atoms): 24 to 36 s each on one H100.", "r²SCAN single point, with a search for lower electronic states, in the DFT code, 5 runs (108 to 144 atoms): 495 to 1,157 s each on 16 vCPUs (AMD EPYC, Intel Xeon, Intel Xeon 6975P-C).", "PBEsol single point, with a search for lower electronic states, in the DFT code, 4 runs (108 to 144 atoms): 155 to 660 s each on 16 vCPUs (AMD EPYC, AMD EPYC 9R45, Intel Xeon).", "RPBE single point, with a search for lower electronic states, in the DFT code, 4 runs (108 to 144 atoms): 250 to 982 s each on 16 vCPUs (AMD EPYC, AMD EPYC 9755, Intel Xeon, Intel Xeon 6975P-C).", "r²SCAN relaxations of forms, paths and saddles in the DFT code, 4 runs (108 to 109 atoms): 280 to 502 s each on 8 vCPUs (AMD EPYC, AMD EPYC 9755, Intel Xeon).", "r²SCAN single point, with a search for lower electronic states, in the DFT code (108 atoms): 37 s on one H200."]}